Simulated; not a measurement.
{"property": "energy of slip along a plane", "host": "ZnTe", "host_structure": "zinc-blende", "slip": "slip by 1/6[1 1 -2] on (1 1 1), in the glide set", "condition": "2×10²⁰ free electrons per cm³", "series": ["The slip by 1/6[1 1 -2] on (1 1 1), in the glide set in zinc-blende ZnTe, by free carriers"], "definition": "It's the generalised stacking-fault energy: the excess over the perfect crystal, for each unit of area, as the crystal above a plane slips on that below. Its highest value is the unstable fault energy, and isn't a dislocation's Peierls barrier. On the straight path the atoms and the cell relax only along the normal. No atom relaxes along the vector, and the plane keeps its smallest cell, so a lower route may exist. The carriers have a uniform background of opposite charge in place of dopants, in the neutral crystal's lattice. The smearing weakens their binding, and a deep level can draw only on the carriers of this short cell.", "method": "r²SCAN, with plane waves and PAW, in a leaning periodic cell of 12 atoms with no vacuum, and one slip plane in its 21 Å. The learned potential PET-MAD mapped 99 shifts, up to 0.9 Å to either side of the straight path, in the unstrained neutral crystal. It found no route over 4% lower, and r²SCAN's top fell by under 2% when it was shaken and freed sideways. The plane waves faded out smoothly about a cutoff of 360 eV, with Gaussian smearing of 0.1 eV, and energies are taken to zero width. It was relaxed on 9×9×1 k-points, and its energy is on 19×19×2. The DFT code's search for lower electronic states ran on each final structure, and included magnetic ones. HSE06, PBEsol and LDA repeated the highest points and the end as single points on r²SCAN's structures, at 300, 300 and 300 eV. The structures were scaled by 0.992 for PBEsol and 0.981 for LDA, which brings the pure host to that functional's own volume. HSE06 took the coarser mesh, and its energies add r²SCAN's change from that to the finer one. There is no spin–orbit coupling, and no vibration or temperature. Neighbours are listed out to 3.23 Å, or to 1.22 times the nearest one's distance if that is more.", "known_errors": "The energy of slip hasn't been checked against measurements. Cells half as long again moved six curves' tops by 0.3% on average. A search on a wider grid, with about four times the points, found no lower unbroken path for any of 20 curves drawn at random. The effect of strain or of carriers hasn't been checked against measurements.", "geometry_r2SCAN": {"vector_in_the_printed_cells_ang": [2.162, 1.248, 0.0], "its_length_ang": 2.496, "gap_between_the_atomic_planes_ang": 0.883}, "straight_path": {"highest_energy_mJ_per_m2": {"r2SCAN": 614, "HSE06": 609, "PBEsol": 660, "LDA": 718}, "agreement": "The methods agree on the sign. They span 109, or 17% of their mean size.", "its_share_of_the_vector": 0.5, "steepest_slope_r2SCAN_GPa": 8.35, "curve_r2SCAN": {"share_of_the_vector": [0.1, 0.2, 0.3, 0.4, 0.5, 0.6, 0.7, 0.8, 0.9, 1.0], "energy_mJ_per_m2": [113, 316, 483, 581, 614, 585, 491, 330, 133, 23.5], "restoring_stress_GPa": [7.54, 7.86, 5.33, 2.56, 0.07, -2.41, -5.13, -7.62, -7.35, 0.0], "expansion_along_the_normal_ang": [0.05, 0.15, 0.23, 0.29, 0.31, 0.29, 0.24, 0.16, 0.07, 0.02], "shortest_distance_across_the_plane_ang": ["Te–Zn 2.56", "Te–Zn 2.52", "Te–Zn 2.51", "Te–Zn 2.50", "Te–Zn 2.50", "Te–Zn 2.51", "Te–Zn 2.51", "Te–Zn 2.53", "Te–Zn 2.56", "Te–Zn 2.65"]}, "at_the_highest_point_r2SCAN": {"on_the_coarser_mesh_mJ_per_m2": 614, "nearest_inequivalent_atoms": [{"element": "Te", "height_ang": -4.14, "neighbours_ang": "1 Zn at 2.637, 3 Zn at 2.649", "bader_charge_e": -0.6}, {"element": "Zn", "height_ang": -3.26, "neighbours_ang": "1 Te at 2.625, 3 Te at 2.649", "bader_charge_e": 0.62}, {"element": "Te", "height_ang": -0.63, "neighbours_ang": "2 Zn at 2.503, 1 Zn at 2.625", "bader_charge_e": -0.65}, {"element": "Zn", "height_ang": 0.63, "neighbours_ang": "2 Te at 2.503, 1 Te at 2.600", "bader_charge_e": 0.6}, {"element": "Te", "height_ang": 3.23, "neighbours_ang": "1 Zn at 2.600, 3 Zn at 2.648", "bader_charge_e": -0.6}, {"element": "Zn", "height_ang": 4.12, "neighbours_ang": "1 Te at 2.640, 3 Te at 2.648", "bader_charge_e": 0.6}], "cell_ang": [[4.323, 0.0, 0.0], [2.162, 3.744, 0.0], [1.081, 0.624, 21.489]], "atoms_ang": ["Zn 2.162 1.248 0.358", "Te 2.162 1.248 2.998", "Zn 4.323 2.496 3.893", "Te 4.323 2.496 6.530", "Zn 6.485 3.744 7.416", "Te 6.485 3.744 10.041", "Zn 3.243 1.872 11.303", "Te 3.243 1.872 13.904", "Zn 5.404 3.120 14.789", "Te 5.404 3.120 17.429", "Zn 1.081 0.624 18.316", "Te 1.081 0.624 20.957"]}}, "energy_at_the_straight_path's_end_mJ_per_m2": {"r2SCAN": 23.5, "HSE06": 20.3, "PBEsol": 22.9, "LDA": 23.8}, "perfect_crystal_r2SCAN": {"space_group": "F-43m (216)", "unstrained_cell_to_which_the_indices_refer": {"a_ang": 6.114, "b_ang": 6.114, "c_ang": 6.114, "alpha": 90.0, "beta": 90.0, "gamma": 90.0}, "bulk_modulus_at_fixed_shape_and_sites_GPa": 50, "unstrained_gap_eV": 1.8, "atoms": [{"element": "Zn", "neighbours_ang": "4 Te at 2.648", "bader_charge_e": 0.6}, {"element": "Te", "neighbours_ang": "4 Zn at 2.648", "bader_charge_e": -0.61}]}, "run_times": ["r²SCAN relaxation of the perfect crystal, in the DFT code (2 atoms): 9 s on 8 vCPUs (AMD EPYC).", "a search of paths of slip on the learned potential PET-MAD (8 atoms): 20 s on 16 vCPUs (AMD EPYC).", "r²SCAN single points of the perfect crystal, in the DFT code (12 atoms): 161 s on 8 vCPUs (Intel Xeon).", "r²SCAN relaxations and single points along a slip, in the DFT code, 2 runs (12 atoms): 261 to 628 s each on 16 vCPUs (AMD EPYC, Intel Xeon).", "HSE06 single points on r²SCAN's structures, in the DFT code (12 atoms): 357 s on 16 vCPUs (Intel Xeon Platinum 8375C).", "PBEsol search for the perfect crystal's volume, in the DFT code (2 atoms): 5 s on 8 vCPUs (AMD EPYC).", "PBEsol single points on r²SCAN's structures, in the DFT code (12 atoms): 88 s on 16 vCPUs (AMD EPYC).", "LDA search for the perfect crystal's volume, in the DFT code (2 atoms): 3 s on 8 vCPUs (AMD EPYC).", "LDA single points on r²SCAN's structures, in the DFT code (12 atoms): 91 s on 16 vCPUs (AMD EPYC)."]}